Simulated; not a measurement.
{"series": "Pairs of a vacancy of C with a defect on a site of Si in 4H-SiC, at the charge +2", "what_changes": "the partner", "about": "These values are gathered from the members' own records, and the series may have further members that aren't given here. A pair of members is compared in the methods that have both. The methods disagree on it if two put it in opposite orders, each by more than any stated margin, and it's otherwise too close to tell if one is within that margin. Signs are counted likewise. A percentage is null where the mean size is within the margin. Agreement between methods doesn't show that they're right.", "quantities": [{"quantity": "the relaxation volume with the Fermi level tied to the conduction band's edge, in Å³", "methods_and_checks": ["Plane-wave PAW DFT, from supercells' stresses, with each method on its own lattice. Against measurements, and as a share of their mean size, HSE06 missed the volumes of 12 dopants in Si, Ge, GaAs and diamond by 20% on average, the pressure shifts of 16 levels in Si, Ge, GaAs and InP by 19%, and the traceless dipoles of 6 defects in Si and diamond by 26%, with every clear sign right. Most of those levels' shifts are largely the band's own. No other host was checked, and so no oxide or nitride."], "members": [{"member": "Ge on a site of Si", "HSE06": 2.6, "DD-r²SCAN": 2.9, "r²SCAN": 2.9}, {"member": "Ti on a site of Si", "HSE06": 2.2, "DD-r²SCAN": 2.6, "r²SCAN": 2.5}], "agreement": {"margin": 0.7, "all methods": {"on_each_member's_sign": {"agree": 2, "disagree": 0}, "on_each_pair's_order": {"agree": 0, "disagree": 0, "too_close_to_tell": 1}}, "DD-r²SCAN against HSE06": {"on_each_member's_sign": {"agree": 2, "disagree": 0}, "on_each_pair's_order": {"agree": 0, "disagree": 0, "too_close_to_tell": 1}, "mean_difference": 0.35, "mean_absolute_difference_as_percent_of_the_mean_size": 14.6, "mean_absolute_difference_in_changes_between_members_as_percent_of_their_mean_size": null}, "r²SCAN against HSE06": {"on_each_member's_sign": {"agree": 2, "disagree": 0}, "on_each_pair's_order": {"agree": 0, "disagree": 0, "too_close_to_tell": 1}, "mean_difference": 0.3, "mean_absolute_difference_as_percent_of_the_mean_size": 12.5, "mean_absolute_difference_in_changes_between_members_as_percent_of_their_mean_size": null}}}]}